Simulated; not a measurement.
{"subject": "Segregation of B to the Σ13 (320)[001] symmetric tilt boundary of Cu (fcc)", "series": ["Guests at the Σ13 (320)[001] symmetric tilt boundary of Cu (fcc), in which the guest changes", "B at the grain boundaries of Cu (fcc), in which the boundary changes", "B at the Σ13 (320)[001] symmetric tilt boundary of fcc metals, in which the host changes"], "method": "Plane-wave PAW r²SCAN, at a cutoff of 450 eV, with no spin–orbit coupling, zero-point energy or entropy. The periodic cell has 150 sites and one guest for every 0.69 nm² of the boundary, 8.4 Å from its images. Its size is fixed, and its second boundary, whose atoms are held, is 12.6 Å away. The learned potential PET-MAD proposed forms at the boundary from 58 starts. r²SCAN relaxed 7 of those forms, mostly the likeliest to be lowest. The perfect crystal, in a cell of 108 sites, was searched likewise. The starts had the guest both on sites and in holes, and an atom that it replaces goes to the perfect crystal. A guest beside a vacancy wasn't tried, and a large one may lie lower there. Relaxations ran to 0.015 eV/Å, looser than the program's default, on 6 k-points with a Gaussian smearing of 0.25 eV. Each energy is a single point on 35 k-points, at a smearing of 0.15 eV, with a search for lower electronic states, extrapolated to no smearing. In those the program solves a few k-points and interpolates to the rest, which isn't its default, and the search's trials take a coarser mesh. The other cells' meshes are about as dense. The other methods are such single points on r²SCAN's lowest structures, scaled to their own volume of Cu: PBEsol (360 eV, lengths × 0.9964) and RPBE (360 eV, lengths × 1.0269). Neighbours are an element's atoms up to 1.25 times as far as its nearest. A segregation energy is a form's energy less that of the guest's lowest form in the perfect crystal, so a negative one means that the boundary binds it. Whether the guest would dissolve or precipitate isn't tested.", "known_errors": "In our tests on 14 cases in metals, twice the area moved the lowest segregation energy by 0.04 eV on average (6% of the mean size, and at most 0.20 eV), and the change in the work of separation by 0.05 eV on average (5% of the mean size, and at most 0.39 eV). Harder searches on other potentials found a form over 0.05 eV lower, in the bulk or at the boundary, in none of 40 random cases, and on the faces in 1 of 40.", "lab_check": "This sort missed its lab check, of segregation energies in metals. Differences between guests' enthalpies in one metal were off by 0.43 eV, or 139% of their measured size. The median of three of our higher-energy boundaries stood for a polycrystal. Ours is the lowest site's energy at 0 K, while a measurement is made hot, and averages over many sites.", "clean_boundary": {"method": "r²SCAN", "crystal": "fcc", "sigma": 13, "disorientation_deg": 22.62, "energy_J_m2": 0.842, "excess_volume_A": 0.23, "work_of_separation_J_m2": 3.01, "roomiest_hole_radius_A": 1.97, "roomiest_hole_radius_in_the_bulk_A": 1.79, "repeat_in_coincidence_cells": 1, "found_by": "A search of 3,648 trials on interatomic potentials, ranked by the learned PET-MAD, varied the grains' slide, the boundary's number of atoms and its repeat, at the crystal's composition. r²SCAN relaxed the lowest candidates, and this is the lowest of those that ended soundly, or the simplest that ties with it. Another form lies within 3% of its energy."}, "in_the_perfect_crystal": [{"form": "interstitial", "r²SCAN": {"nearest_site_of_the_clean_cell_A": 1.79, "guest_to_neighbours_A": {"Cu": [1.94, 1.94, 1.94, 1.94, 1.94, 1.94]}, "guest_Voronoi_volume_A3": 7.3, "largest_move_of_the_host_A": 0.15, "guest_Bader_charge_e": -0.25}}, {"form": "in place of Cu", "r²SCAN": {"site_without_the_guest": {"neighbours": "12 Cu at a mean 2.53 Å", "Voronoi_volume_A3": 11.4}, "guest_to_neighbours_A": {"Cu": [2.45, 2.45, 2.45, 2.46, 2.46, 2.46, 2.47, 2.47, 2.47, 2.47, 2.47, 2.48]}, "guest_Voronoi_volume_A3": 10.6, "largest_move_of_the_host_A": 0.07, "guest_Bader_charge_e": -0.37, "above_the_lowest_eV": 0.14}}], "at_the_boundary": [{"form": "interstitial, on the plane", "such_places_per_nm2": 4.34, "r²SCAN": {"nearest_site_of_the_clean_cell_A": 1.92, "guest_to_neighbours_A": {"Cu": [2.07, 2.07, 2.18, 2.19, 2.19, 2.2, 2.2, 2.34, 2.34]}, "guest_Voronoi_volume_A3": 8.3, "largest_move_of_the_host_A": 0.17, "guest_Bader_charge_e": -0.36, "segregation_energy_eV": -1.58}}, {"form": "in place of Cu, 1.1 Å from the plane (the tightest site)", "such_places_per_nm2": 8.68, "r²SCAN": {"site_without_the_guest": {"neighbours": "10 Cu at a mean 2.46 Å", "Voronoi_volume_A3": 11.3}, "guest_off_that_site_A": 0.48, "guest_to_neighbours_A": {"Cu": [2.15, 2.15, 2.17, 2.2, 2.2, 2.2, 2.21, 2.26, 2.26]}, "guest_Voronoi_volume_A3": 8.4, "largest_move_of_the_host_A": 0.66, "guest_Bader_charge_e": -0.39, "segregation_energy_eV": -1.54}}, {"form": "interstitial, 2.5 Å from the plane", "such_places_per_nm2": 8.68, "r²SCAN": {"nearest_site_of_the_clean_cell_A": 0.97, "guest_to_neighbours_A": {"Cu": [2.05, 2.08, 2.15, 2.17, 2.18, 2.28, 2.28, 2.29, 2.3]}, "guest_Voronoi_volume_A3": 8.4, "largest_move_of_the_host_A": 1.18, "guest_Bader_charge_e": -0.35, "segregation_energy_eV": -1.11}}, {"form": "interstitial, on the plane", "such_places_per_nm2": 4.34, "r²SCAN": {"nearest_site_of_the_clean_cell_A": 1.8, "guest_to_neighbours_A": {"Cu": [2.0, 2.01, 2.02, 2.02, 2.1, 2.1]}, "guest_Voronoi_volume_A3": 8.9, "largest_move_of_the_host_A": 0.22, "guest_Bader_charge_e": -0.26, "segregation_energy_eV": -0.93}}, {"form": "in place of Cu, 2.0 Å from the plane", "such_places_per_nm2": 8.68, "r²SCAN": {"site_without_the_guest": {"neighbours": "12 Cu at a mean 2.52 Å", "Voronoi_volume_A3": 11.3}, "guest_off_that_site_A": 1.13, "guest_to_neighbours_A": {"Cu": [2.04, 2.08, 2.08, 2.16, 2.17, 2.17, 2.18, 2.18]}, "guest_Voronoi_volume_A3": 8.4, "largest_move_of_the_host_A": 0.79, "guest_Bader_charge_e": -0.34, "segregation_energy_eV": -0.77}}, {"form": "off its site, on the plane, with one Cu site (the roomiest) left empty 1.5 Å away", "such_places_per_nm2": 4.34, "r²SCAN": {"site_without_the_guest": {"neighbours": "13 Cu at a mean 2.68 Å", "Voronoi_volume_A3": 13.4}, "guest_off_that_site_A": 1.5, "guest_to_neighbours_A": {"Cu": [2.01, 2.01, 2.09, 2.09, 2.14]}, "guest_Voronoi_volume_A3": 12.2, "largest_move_of_the_host_A": 0.1, "guest_Bader_charge_e": -0.19, "segregation_energy_eV": 0.38}}], "lowest_form": {"segregation_energy_eV": {"r²SCAN": -1.58, "PBEsol": -1.64, "RPBE": -1.25}, "agreement": "The methods agree on the sign. In r²SCAN, PBEsol and RPBE the boundary binds the guest. They span 0.39 eV, or 24% of the largest."}, "cohesion": {"method": "The cell is parted at the weakest cut that was found for the clean boundary (others may be as weak) by 13 Å of vacuum, with a dipole correction, and relaxed. The change in the work of separation is the guest's energy on the faces less that in its lowest form at the boundary (Rice and Wang's measure), so a positive one strengthens it and a negative one embrittles it. This is ideal brittle parting, with no plasticity, and it matters only as far as the guest gathers there. r²SCAN relaxed 3 of the potential's forms on the faces.", "lab_check": "This sort passed its lab check, of the sign of a guest's effect on cohesion in metals. Most of those measurements are loose, and the size of the change is unchecked.", "with_the_guest_in_its_lowest_form_on_or_just_under_either_face": {"form": "added, 0.1 Å beneath the outermost plane of a face", "r²SCAN": {"guest_to_neighbours_A": {"Cu": [2.02, 2.06, 2.06, 2.12, 2.23, 2.23]}, "largest_move_of_the_host_A": 0.33, "guest_Bader_charge_e": -0.32, "change_in_work_function_eV": 0.16, "segregation_energy_eV": -1.07}, "change_in_work_of_separation_eV_per_guest": {"r²SCAN": 0.51, "PBEsol": 0.58, "RPBE": 0.53}, "at_this_coverage": {"r²SCAN": {"J_m2": 0.12, "percent_of_the_clean_work": 3.9}}, "agreement": "The methods agree on the sign. In r²SCAN, PBEsol and RPBE it raises the work of separation of the boundary. They span 0.07 eV, or 12% of the largest."}, "with_the_guest_left_where_that_cut_finds_it": "the same form"}, "structure": {"about": "The lowest form at the boundary, relaxed in r²SCAN, in Å, from the guest outwards. The boundary is normal to z.", "cell": [[5.363, 6.446, 0.0], [-5.363, 6.446, 0.0], [0.0, 0.0, 25.242]], "atoms": "B 0.00 0.00 0.00; Cu 0.01 0.83 -1.89; Cu 0.00 0.83 1.89; Cu 0.00 -2.18 0.00; Cu -1.72 -0.72 -1.15; Cu -1.72 -0.72 1.15; Cu 1.73 -0.72 -1.14; Cu 1.73 -0.72 1.15; Cu -1.64 1.67 0.00; Cu 1.64 1.67 0.00; Cu 0.00 -1.78 -2.49; Cu 0.00 -1.78 2.49; Cu 0.00 3.26 -1.30; Cu 0.00 3.26 1.30; Cu -1.79 -0.21 -3.47; Cu -1.79 -0.21 3.47; Cu 1.79 -0.21 -3.47; Cu 1.79 -0.21 3.47; Cu -1.83 -3.27 -1.26; Cu -1.83 -3.27 1.27; Cu 1.84 -3.27 -1.26; Cu 1.84 -3.27 1.27; Cu -1.79 2.24 -2.77; Cu -1.79 2.24 2.77; Cu 1.80 2.24 -2.77; Cu 1.80 2.24 2.77; Cu -3.53 0.77 1.74; Cu -3.54 0.77 -1.74; Cu 3.54 0.77 -1.74; Cu 3.54 0.77 1.74; Cu -3.57 -2.02 0.00; Cu 3.58 -2.02 0.00; Cu 0.00 1.27 -4.34; Cu 0.00 1.27 4.34; Cu -3.56 -1.71 -2.45; Cu -3.56 -1.71 2.45; Cu 3.56 -1.71 -2.45; Cu 3.56 -1.71 2.45; Cu 0.00 -4.75 0.00; Cu 0.00 -4.25 -2.69; Cu 0.00 -4.25 2.69; Cu -1.79 -2.73 -3.83; Cu -1.79 -2.73 3.83; Cu 1.80 -2.73 -3.83; Cu 1.80 -2.73 3.83; Cu 0.00 -1.21 -4.90; Cu 0.00 -1.21 4.90; Cu 0.00 3.72 -3.83; Cu 0.00 3.72 3.83; Cu -3.58 1.26 -4.29; Cu -3.58 1.26 4.29; Cu 3.59 1.27 -4.29; Cu 3.59 1.26 4.29; Cu 0.00 5.77 -1.14; Cu 0.00 5.77 1.14; Cu -1.79 0.28 -5.88; Cu -1.79 0.28 5.88; Cu 1.80 0.28 -5.88; Cu 1.80 0.28 5.88; Cu -3.58 -1.22 -4.90; Cu -3.58 -1.22 4.90; Cu 3.58 -1.22 -4.89; Cu 3.58 -1.22 4.90; Cu -1.79 2.74 -5.29; Cu -1.79 2.74 5.29; Cu 1.80 2.74 -5.29; Cu 1.80 2.74 5.29; Cu 0.00 -3.71 -5.26; Cu 0.00 -3.71 5.26; Cu -1.78 -2.21 -6.32; Cu 1.79 -2.21 -6.32; Cu -1.78 -2.21 6.32; Cu 1.79 -2.21 6.32; Cu 0.00 1.75 -6.79; Cu 0.00 1.75 6.79; Cu 0.00 6.24 -3.44; Cu 0.00 6.24 3.45; Cu 0.00 -0.70 -7.37; Cu 0.00 -0.70 7.37; Cu 0.00 4.24 -6.32; Cu 0.00 4.24 6.33; Cu -3.58 1.75 -6.77; Cu -3.58 1.75 6.77; Cu 3.59 1.75 -6.77; Cu 3.59 1.75 6.77; Cu -3.58 -0.71 -7.37; Cu -3.57 -0.71 7.37; Cu 3.58 -0.71 -7.37; Cu 3.58 -0.71 7.37; Cu 0.00 -3.20 -7.74; Cu 0.00 -3.20 7.74; Cu 0.00 -6.17 -5.86; Cu 0.00 -6.17 5.87; Cu -1.79 0.77 -8.35; Cu 1.79 0.77 -8.35; Cu -1.79 0.77 8.35; Cu 1.79 0.77 8.35; Cu -1.79 3.25 -7.75; Cu -1.79 3.25 7.75; Cu 1.79 3.24 -7.75; Cu 1.79 3.25 7.75; Cu -1.78 -1.69 -8.81; Cu -1.78 -1.68 8.81; Cu 1.79 -1.68 -8.81; Cu 1.79 -1.68 8.81; Cu 0.00 2.23 -9.19; Cu 0.00 2.23 9.19; Cu 0.00 -0.19 -9.91; Cu 0.00 -0.19 9.91; Cu 0.00 4.76 -8.81; Cu 0.00 4.76 8.81; Cu 0.00 -5.68 -8.34; Cu 0.00 -5.68 8.34; Cu -1.78 -4.21 -9.19; Cu -1.78 -4.21 9.19; Cu 1.79 -4.21 -9.19; Cu 1.79 -4.21 9.19; Cu 0.00 -2.69 -10.17; Cu 0.00 -2.69 10.17; Cu -3.57 -0.19 -9.91; Cu -3.57 -0.19 9.91; Cu 3.58 -0.19 -9.91; Cu 3.58 -0.19 9.91; Cu -1.79 3.76 -10.17; Cu 1.79 3.76 -10.17; Cu 1.79 3.76 10.17; Cu -1.79 3.76 10.18; Cu -1.79 1.24 -10.88; Cu -1.79 1.24 10.89; Cu 1.79 1.24 -10.88; Cu 1.79 1.24 10.89; Cu -1.79 -1.19 -11.35; Cu -1.79 -1.19 11.35; Cu 1.79 -1.19 -11.35; Cu 1.79 -1.19 11.35; Cu 0.00 2.73 -11.49; Cu 0.00 2.73 11.49; Cu 0.00 -5.21 -10.88; Cu 0.00 -5.21 10.89; Cu -1.79 -3.71 -11.49; Cu -1.79 -3.71 11.49; Cu 1.79 -3.71 -11.49; Cu 1.79 -3.71 11.49; Cu 0.00 5.26 -11.35; Cu 0.00 5.26 11.35; Cu 0.00 0.31 -12.62; Cu 0.00 -2.37 -12.62; Cu -3.57 0.31 -12.62; Cu 3.58 0.31 -12.62; Cu -1.79 4.08 -12.62; Cu 1.79 4.08 -12.62"}, "run_times": ["relaxations with the learned potential PET-MAD, which propose the guest's sites, 4 runs (108 to 150 atoms): 211 to 343 s each on 16 vCPUs (AMD EPYC).", "r²SCAN relaxation, 5 runs (108 to 109 atoms): 95 to 264 s each on 8 vCPUs (AMD EPYC).", "r²SCAN single point, with a search for lower electronic states, in the DFT code, 9 runs (108 to 151 atoms): 354 to 3,099 s each on 16 vCPUs (AMD EPYC, AMD EPYC 9755, Intel Xeon).", "r²SCAN single point, with a search for lower electronic states, in the DFT code (109 atoms): 45 s on one H200.", "r²SCAN single point, with a search for lower electronic states, in the DFT code, 3 runs (108 to 151 atoms): 37 to 65 s each on one H100.", "PBEsol stresses of the perfect crystal, for its lattice, in the DFT code (1 atoms): 4 s on 16 vCPUs (AMD EPYC).", "PBEsol single point, with a search for lower electronic states, in the DFT code, 2 runs (108 to 109 atoms): 319 to 553 s each on 8 vCPUs (AMD EPYC).", "RPBE stresses of the perfect crystal, for its lattice, in the DFT code (1 atoms): 5 s on 16 vCPUs (AMD EPYC).", "RPBE single point, with a search for lower electronic states, in the DFT code, 2 runs (108 to 109 atoms): 466 to 573 s each on 8 vCPUs (AMD EPYC).", "r²SCAN relaxation, 13 runs (150 to 151 atoms): 124 to 743 s each on 16 vCPUs (AMD EPYC, AMD EPYC 9755, Intel Xeon).", "PBEsol single point, with a search for lower electronic states, in the DFT code (151 atoms): 495 s on 16 vCPUs (Intel Xeon).", "PBEsol single point, with a search for lower electronic states, in the DFT code, 2 runs (150 atoms): 21 to 34 s each on one H200.", "RPBE single point, with a search for lower electronic states, in the DFT code (151 atoms): 615 s on 16 vCPUs (AMD EPYC).", "RPBE single point, with a search for lower electronic states, in the DFT code, 2 runs (150 atoms): 21 to 28 s each on one H200.", "r²SCAN relaxation (150 atoms): 16 s on one H200.", "r²SCAN relaxation, 5 runs (149 to 151 atoms): 12 to 15 s each on one H100.", "PBEsol single point, with a search for lower electronic states, in the DFT code (151 atoms): 32 s on one H100.", "RPBE single point, with a search for lower electronic states, in the DFT code (151 atoms): 33 s on one H100."]}